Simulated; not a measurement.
{"formula": "FrCuPuS3", "space_group": "Cmcm", "property": "orbital make-up of the electronic states", "method": {"name": "r²SCAN+rVV10, with Löwdin's projections of the states", "program": "our DFT code", "known_error": "In our tests on 61 crystals, our DFT code and VASP agreed within 0.05 eV on a centre and 1 point on a share nine times in ten, but another choice of orbitals often changes a share by 10 to 60% of itself, and typically moves a centre by 0.1 eV, or by 0.3 for an early metal's d and 0.7 for a metal's p."}, "notes": ["Our DFT code projects the states on free atoms' orbitals, made orthogonal by Löwdin's method, and our own script averages over energy, so counts and shares are approximate.", "A shell's centre is the mean energy of the middle 80% of its filled states, over all its element's atoms, and its marks are the means around their 10% and 90% points. Its count includes its share of the bonds, so a formally empty shell has one too.", "Energies are from the valence-band top, and states are counted down to −12 eV, or −17 for Pu 6d and S 3p. A shell may have gaps between its marks, so its centre is a mean and needn't be a level. Weight in a distant band can pull a mark far out, and the centre too.", "In reality the 5f states of Pu are much changed by spin–orbit coupling and by correlation, which are left out, so their figures are only a rough guide.", "The shares of the highest filled and the lowest empty state are means over any states that are degenerate with them. Those within 0.3 eV can differ, since a flatter band nearby can outweigh that state.", "The rest of the states lies in shells that aren't named, such as most elements' outer s, or in no orbital, as between the atoms. Most metals' empty p shells aren't projected on, so their neighbours' counts and shares take in part of that weight.", "The d shell of Pu is wide enough to take in part of the neighbours' states, so its weight in the filled states can be too high.", "The remaining notes are on the crystal's structure and ground state.", "Nearly all the compounds of Fr from which the hull is built are copies of like elements' compounds, so a missing competing phase is likelier than usual.", "A partly filled 5f shell has several states in r²SCAN, and a calculation can end in one that is up to 0.1 eV per atom above the lowest, with another gap and another ranking of the magnetic orders.", "r²SCAN puts the filled 5f levels of plutonium too high and the empty ones too low, so the real gap may be much wider than r²SCAN's.", "r²SCAN+rVV10 can choose the wrong magnetic order, or give one to a crystal that really has none."], "caution": "The crystal's structure or ground state is in some doubt; see the notes after the results.", "structure": {"cell": {"a": 4.007, "b": 15.414, "c": 10.302}, "sites": [["Fr", "4c", 0, 0.26, 0.25], ["Cu", "4c", 0, 0.5351, 0.25], ["Pu", "4a", 0, 0, 0], ["S", "4c", 0, 0.9504, 0.25], ["S", "8f", 0, 0.3893, 0.5588]], "relaxed_in": "r²SCAN+rVV10", "starting_structure": "a guess, made by putting other elements into another crystal's structure, with its cell estimated from like compounds, by learned potentials and a fit to DFT's volumes"}, "values": {"filled_shells": {"Cu 3d": {"electrons_per_atom": 9.6, "centre_eV": -2.16, "lower_mark_eV": -3.6, "upper_mark_eV": -0.8}, "Pu 6d": {"electrons_per_atom": 2.5, "centre_eV": null, "lower_mark_eV": null, "upper_mark_eV": -1.4}, "Pu 5f": {"electrons_per_atom": 5.1, "centre_eV": -1.42, "lower_mark_eV": -2.7, "upper_mark_eV": -0.5}, "S 3p": {"electrons_per_atom": 4.7, "centre_eV": -2.8, "lower_mark_eV": -4.4, "upper_mark_eV": -0.9}}, "shares_within_0.3_eV_of_the_valence_band_top_percent": {"Pu 5f": 61, "S 3p": 21, "Cu 3d": 14, "Pu 6d": 2, "the rest": 2}, "shares_within_0.3_eV_of_the_conduction_band_bottom_percent": {"Pu 5f": 85, "S 3p": 9, "Cu 3d": 3, "Pu 6d": 2, "the rest": 2}, "shares_of_the_highest_filled_state_percent": {"Pu 5f": 73, "S 3p": 15, "Cu 3d": 12, "the rest": 1}, "shares_of_the_lowest_empty_state_percent": {"Pu 5f": 98, "Cu 3d": 1, "the rest": 1}, "other_spins_edge_below_the_valence_band_top_eV": 0.39, "other_spins_edge_above_the_conduction_band_bottom_eV": 1.32, "top_and_bottom_have_opposite_spins": false}, "ground_state": {"method": "r²SCAN+rVV10", "program": "our DFT code", "energy_above_hull_meV_per_atom": 0, "magnetic_order": "ferromagnetic", "kind_of_order_is_decided_in_this_method": false}, "notes_on_the_results": {"notes": ["Part of Pu 6d lies far down, among the s bands, which pull its lower mark down to −12.7 eV, and can pull its centre too, which comes out at −5.06 eV, so neither is given as a value.", "The remaining notes are on the crystal's structure and ground state.", "The ground state's moments on plutonium are the spins alone, without the orbital moments that spin–orbit coupling brings. The real moments on plutonium, and their order, may be quite different, or they may vanish.", "The magnetic order is undecided, since the lowest states are too close to rank with confidence."]}, "run_times": {"this_property": ["Our DFT code, r²SCAN+rVV10 single point with density of states (12 atoms, 192 k-points, 1,176-point k-mesh for the density of states, spin-polarised): 3.7 min on 16 vCPUs (Intel Xeon)."]}}